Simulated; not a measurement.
{"material": "amorphous Si₈₈Sr₁₂ oxide", "family": "silicate, aluminate and oxynitride glasses", "design": {"Al": 0, "Mg": 0, "Sr": 12, "La": 0, "Y": 0, "Sc": 0, "Ta": 0, "Ti": 0, "nitrogen": 0}, "nominal_atomic_percent": {"Si": 30.56, "Sr": 4.17, "O": 65.28}, "method": "One small cell of this glass, which a learned potential quenched from the melt. r²SCAN in the DFT code relaxed the atoms without spin, in a cell whose volume the potential had set, and HSE06 was run on the result. A gap lies between a cell's highest filled and lowest empty levels at Γ, so tail and defect states count. The formation energy is from the elements' crystals and O₂ and N₂ molecules, with no correction. The quench is many orders of magnitude faster than any real melt's, and the glass has no hydrogen or pores, so a deposited film may be denser or lighter. This composition may crystallise or unmix when it is really melted.", "check_against_measurements": "None of these values has been checked against measurements.", "atoms_in_the_cell": {"O": 52, "Si": 24, "Sr": 4}, "shows_crystalline_order": false, "formation_energy_ev_per_atom": -2.953, "r2scan_gap_ev": 5.0, "hse06_gap_ev": 6.09, "relaxation": {"converged": true, "steps": 10, "energy_change_ev": -0.104, "largest_force_left_ev_per_angstrom": 0.042}, "structure_from_the_learned_potential": {"cubic_cell_side_angstrom": 10.695, "positions_angstrom": {"O": [[8.116, 9.917, 3.018], [5.195, 7.913, 0.325], [9.143, 9.708, 9.843], [9.239, 6.942, 7.928], [6.016, 8.665, 7.921], [5.449, 6.387, 2.618], [7.01, 7.849, 4.08], [3.983, 1.729, 2.948], [3.477, 10.607, 1.059], [4.167, 7.97, 4.207], [2.736, 2.456, 0.792], [4.629, 10.22, 9.443], [7.44, 0.763, 5.021], [10.665, 5.495, 6.253], [0.487, 8.236, 0.775], [7.52, 7.681, 1.549], [3.495, 4.895, 9.647], [3.22, 0.733, 5.221], [0.181, 2.402, 7.128], [1.401, 1.786, 3.58], [7.309, 0.96, 10.181], [9.348, 4.274, 8.193], [0.29, 10.3, 2.487], [7.861, 5.199, 6.29], [2.968, 8.566, 10.548], [2.693, 5.067, 6.769], [1.376, 1.654, 9.416], [2.889, 2.536, 7.421], [8.262, 10.669, 7.647], [1.568, 0.191, 7.234], [1.936, 6.515, 4.755], [2.37, 6.095, 1.141], [1.789, 8.203, 2.845], [5.148, 3.906, 6.68], [1.025, 4.065, 10.515], [1.725, 7.391, 7.206], [9.403, 1.757, 9.142], [5.86, 10.083, 1.053], [9.487, 1.468, 3.46], [9.706, 7.989, 3.009], [6.034, 5.839, 8.057], [1.458, 6.618, 9.742], [5.238, 1.917, 0.641], [7.171, 1.402, 2.26], [5.557, 6.056, 5.324], [3.2, 3.289, 4.908], [2.004, 9.177, 5.185], [8.056, 2.387, 6.964], [6.515, 5.673, 0.215], [5.855, 0.659, 7.218], [3.835, 9.628, 7.038], [0.214, 1.888, 1.191]], "Si": [[2.53, 7.936, 4.27], [2.659, 10.265, 6.162], [3.517, 3.704, 6.442], [9.423, 2.709, 7.83], [0.319, 8.711, 2.333], [9.26, 5.554, 7.147], [1.514, 1.742, 7.807], [6.484, 0.852, 0.881], [5.18, 10.004, 7.92], [8.027, 0.745, 3.488], [5.548, 7.087, 4.085], [4.443, 9.487, 0.234], [2.925, 1.888, 4.146], [6.225, 5.253, 6.585], [7.371, 0.927, 6.645], [0.185, 1.199, 2.674], [2.151, 5.231, 10.408], [6.109, 6.845, 1.202], [8.546, 0.358, 9.264], [3.831, 1.447, 1.37], [1.273, 2.483, 0.114], [1.905, 7.498, 0.415], [8.087, 8.326, 2.931], [1.495, 6.118, 6.284]], "Sr": [[5.627, 3.905, 9.625], [7.501, 7.626, 9.375], [0.227, 8.594, 8.596], [3.911, 7.1, 8.364]]}}, "structure_relaxed_by_dft": {"cubic_cell_side_angstrom": 10.695, "positions_angstrom": {"O": [[8.14, 9.918, 3.034], [5.136, 7.926, 0.365], [9.174, 9.692, 9.836], [9.198, 6.93, 7.864], [6.028, 8.641, 7.916], [5.423, 6.435, 2.666], [7.007, 7.877, 4.129], [4.014, 1.712, 2.942], [3.457, 10.607, 1.061], [4.156, 8.024, 4.248], [2.768, 2.477, 0.797], [4.68, 10.226, 9.456], [7.468, 0.761, 5.023], [10.643, 5.472, 6.21], [0.469, 8.196, 0.81], [7.481, 7.712, 1.586], [3.463, 4.897, 9.632], [3.269, 0.727, 5.213], [0.21, 2.441, 7.155], [1.431, 1.707, 3.549], [7.347, 0.924, 10.21], [9.325, 4.283, 8.167], [0.241, 10.275, 2.461], [7.833, 5.188, 6.245], [2.93, 8.591, 10.488], [2.653, 5.032, 6.726], [1.421, 1.671, 9.417], [2.919, 2.54, 7.4], [8.279, 10.659, 7.661], [1.589, 0.225, 7.223], [1.937, 6.525, 4.743], [2.4, 6.136, 1.108], [1.784, 8.248, 2.885], [5.135, 3.92, 6.6], [1.023, 4.063, 10.54], [1.699, 7.344, 7.192], [9.42, 1.749, 9.138], [5.844, 10.092, 1.079], [9.505, 1.479, 3.45], [9.691, 7.962, 3.037], [6.038, 5.785, 8.076], [1.415, 6.615, 9.722], [5.26, 1.905, 0.644], [7.194, 1.403, 2.267], [5.512, 6.142, 5.397], [3.163, 3.276, 4.868], [1.992, 9.177, 5.242], [8.09, 2.371, 6.95], [6.474, 5.718, 0.26], [5.887, 0.641, 7.221], [3.851, 9.64, 7.065], [0.246, 1.862, 1.176]], "Si": [[2.522, 7.957, 4.298], [2.687, 10.284, 6.173], [3.512, 3.702, 6.392], [9.436, 2.714, 7.834], [0.302, 8.682, 2.358], [9.239, 5.541, 7.093], [1.542, 1.769, 7.806], [6.503, 0.836, 0.896], [5.214, 9.986, 7.93], [8.05, 0.749, 3.491], [5.537, 7.133, 4.126], [4.43, 9.488, 0.238], [2.939, 1.863, 4.124], [6.216, 5.259, 6.582], [7.402, 0.912, 6.649], [0.191, 1.174, 2.654], [2.13, 5.248, 10.401], [6.068, 6.883, 1.24], [8.578, 0.34, 9.278], [3.854, 1.442, 1.362], [1.304, 2.49, 0.12], [1.883, 7.513, 0.368], [8.076, 8.327, 2.963], [1.469, 6.093, 6.251]], "Sr": [[5.609, 3.943, 9.714], [7.5, 7.565, 9.39], [0.181, 8.575, 8.488], [3.902, 7.081, 8.316]]}}, "run_times": ["a learned potential's quench at 7 K/ps in LAMMPS, 4 melts to a run, 4 runs (400 to 401 atoms): 3,763 to 4,285 s each on 4 vCPUs (AMD EPYC).", "a learned potential's quench of 6 small cells in LAMMPS (81 atoms): 284 s on 4 vCPUs (AMD EPYC).", "r²SCAN relaxation, 6 runs (80 to 81 atoms): 32 to 83 s each on 16 vCPUs (AMD EPYC, Intel Xeon).", "r²SCAN single point, 6 runs (80 to 81 atoms): 6 to 15 s each on 16 vCPUs (AMD EPYC, Intel Xeon).", "HSE06 single point, 6 runs (80 to 81 atoms): 13 to 32 s each on 16 vCPUs (AMD EPYC, Intel Xeon)."]}